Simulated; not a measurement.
{"formula": "LaTeBr", "space_group": "Pnma", "property": "Bader charges", "method": {"name": "r²SCAN+rVV10, with Bader's analysis of the density", "program": "our DFT code", "known_error": "In our tests on over 100 crystals, our DFT code's and VASP's mean charges of an element differed by 0.01 e in the median, and by about 0.3 e at most, in perchlorates, where our DFT code's match a calculation with all the electrons."}, "notes": ["A Bader charge is not an oxidation state: in a salt it's usually smaller, and in an alloy it also counts how the atoms share the space.", "Our own script averages the atoms' charges, and gives any maximum of the density on a bond between two like atoms of a non-metal or metalloid to those atoms.", "The values leave out spin–orbit coupling.", "The remaining notes are on the crystal's structure and ground state.", "With spin–orbit coupling a gap in r²SCAN+rVV10 is usually too narrow, so it needn't be nearer the real one than the gap without."], "caution": "The crystal's structure or ground state is in some doubt; see the notes after the results.", "structure": {"cell": {"a": 8.146, "b": 4.596, "c": 9.696}, "sites": [["La", "4c", 0.2492, 0.25, 0.1346], ["Te", "4c", 0.4602, 0.25, 0.8314], ["Br", "4c", 0.3636, 0.25, 0.4402]], "relaxed_in": "r²SCAN+rVV10", "starting_structure": "a guess, made by putting other elements into another crystal's structure, and relaxing or resizing it with learned potentials"}, "values": {"mean_charges_e": {"La": 1.84, "Te": -1.11, "Br": -0.73}, "mean_basin_volumes_Å3": {"La": 22.1, "Te": 40.2, "Br": 28.5}}, "ground_state": {"method": "r²SCAN+rVV10", "program": "our DFT code", "energy_above_hull_meV_per_atom": 0, "magnetic_order": "none"}, "notes_on_the_results": {"notes": ["The remaining notes are on the crystal's structure and ground state.", "At its size, the gap in r²SCAN+rVV10 is typically 20 to 40% too narrow, by our tests, and can be under half the real one."]}, "run_times": {"this_property": ["Our DFT code, r²SCAN+rVV10 single point with Bader charges (12 atoms, 108 k-points): 61 s on 4 vCPUs (Intel Xeon)."]}}